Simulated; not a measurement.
{"property": "local vibrational modes of a defect", "host": "wurtzite GaN", "formula": "GaN", "defect": "B on a site of Ga paired with F on a site of N", "symbol": "B_Ga–F_N", "charge": "+2", "space_group_of_the_host": "P6_3mc", "series": ["Local modes of B on a site of Ga paired with another defect, in wurtzite GaN", "Local modes of B_Ga–F_N in wurtzite GaN, by charge", "Local modes of B_Ga–F_N(+2) across hosts"], "method": "Every value is calculated by DFT, and not measured, in the plane-wave PAW program VASP 6.6.1, and is in the meta-GGA r²SCAN unless it's under another method's name. The cell has 72 sites, on the lattice of r²SCAN in our DFT code, with one mean-value k-point, a cutoff of 500 eV and the PAW files B_GW, F_GW_new, Ga_d_GW and N_GW_new. Its charge has a uniform background, and its forces no correction for that. Each run began with a rough one in PBEsol, from neutral atoms, whose mismatch in charge can set off a BRMIX warning there. The form and spin that it starts from were the lowest at this charge in HSE06, in a search of many sites, shapes and spins in our DFT code, on an earlier build, in which this charge is stable for some Fermi levels. That leaves out states whose carrier spreads into the host's bands. Such a search misses a lower form in about 4% of cases. r²SCAN relaxed that start, and moved each light atom (B#2 and F#1) by ±0.02 Å along three axes. The other force constants began as the perfect supercell's in r²SCAN, with guessed springs for new bonds. Those that a local mode needs were then calculated, by further moves along it, until at least 95% of it lay along calculated moves. That analysis is by our own code. To compare methods, the screened hybrid HSE06 and the GGAs PBEsol and RPBE were each set to relax the defect in that cell, and to move it there along the highest of those modes, up to three (only the highest of a degenerate set), allowing for a small change in their shape. All keep that one lattice. Each method's own would change its values. There is no dispersion term, spin–orbit coupling, temperature or zero-point expansion of the lattice.", "lab_check": "For modes of heavier atoms, r²SCAN passed a check against 45 measured lines in semiconductors, with none in an oxide. It found no mode for one. Its harmonic values of the rest were 2.0% off on average and 9% at worst, and its changes between defects in one host were 8% off, with the right sign in 269 of the 270 that were over 3%. HSE06 was about 2% off, and PBEsol and RPBE 3 to 4% too low. Over both H and heavier atoms, 45 isotope shifts were 4.6% off. Most of the measured lines were read in abstracts, reviews and tables, and no mode in a gap of the host's bands was among them.", "known_error": "In 95 defects in oxides, nitrides and other crystals with wide gaps, a cell of about twice this size changed local modes by 0.5% on average and 2.6% at most, but for one that relaxed otherwise. A 2×2×2 k-mesh changed those of about 120 defects by 0.2% on average and 3% at most. Harder PAW files at 950 eV changed 115 defects' modes by 0.5% on average and 7% at most. Moving every atom changed three defects' by at most 0.2%. A mode near a band's edge can count as local in one cell and not in another, and one can be missed if it's weakly localised, above all in a gap, or if it lies mostly on a displaced neighbour. Under 1,000 cm⁻¹ HSE06's values, which come from its forces, are now and then rough. ", "definitions": "A local mode here lies outside the perfect crystal's phonon bands (over 1% above their top, or in a gap and 2.5% clear of them), and has at least 30% of its kinetic energy on the light atoms and their neighbours. The defect's other atoms may have modes of their own, which are given apart, and only where they were calculated and lie over 2% above the bands. The point group is that of the atoms within about 3 Å of the defect, to 0.05 Å. Modes that it makes degenerate are given as one, at their mean, since the cell's shape and its k-points can split them, and can lower the point group too. Wavenumbers are harmonic unless they're called anharmonic, and are for each element's commonest isotope. Whether a mode shows in infrared absorption or Raman scattering isn't calculated. A light atom's force constants and own wavenumbers are with every other atom held, along its three principal axes, and aren't lines of a spectrum. Its quartiles are those of the wavenumbers among which its kinetic energy along that axis is shared once all atoms move. Inside the host's bands these are rough, since they rest mostly on the perfect crystal's force constants, and are no sharp lines. A small v is a vacancy.", "structure_in_r²SCAN": {"shape": "One F lies on a 4-fold site of N, with 3 Ga at 2.09 to 2.11 Å. One B lies 0.53 Å from a 4-fold site of Ga, with 3 N at 1.52 to 1.53 Å. Those two atoms are 2.73 Å apart.", "point_group": "Cs", "atoms_Å": {"F#1": "0.000 0.000 0.000", "B#2": "-2.227 1.289 0.899", "N#3": "-3.177 0.314 0.214", "N#4": "-1.864 2.604 0.215", "N#5": "-1.885 1.095 2.379", "Ga#6": "1.576 1.126 0.771", "Ga#7": "-0.175 -1.929 0.773", "Ga#8": "-0.184 0.108 -2.099"}, "largest_force_left_eV/Å": 0.006}, "electrons_in_r²SCAN": {"net_spin_μB": 0, "least_gap_within_one_spin_at_the_k_point_eV": 3.43, "energies_of_other_net_spins_above_it_unrelaxed_eV": {"2 μB": 3.4}}, "top_of_the_host's_phonon_bands_in_r²SCAN": "742 cm⁻¹, from the force constants of a perfect cell of 156 sites. Those lack the long-range field of the longest longitudinal optical waves, which may lie higher, or in a gap. Without that field a gap among the optical bands can also close, and a mode in it then isn't listed.", "local_modes": [{"r²SCAN_wavenumber_cm⁻¹": 934, "degeneracy": 1, "lies": "26% above the host's phonon bands", "shares_of_its_kinetic_energy": {"B#2": 0.67, "N#3": 0.15, "N#4": 0.1, "N#5": 0.02}, "moves_for_a_longest_of_1": {"B#2": "0.53 0.84 0.12", "N#3": "-0.21 -0.32 -0.16", "N#4": "-0.16 -0.30 0.10", "N#5": "-0.08 -0.13 -0.04"}, "changes_of_bonds_with_those_moves": {"B#2–N#3": 1.33, "B#2–N#4": -1.14, "B#2–N#5": -0.16}, "direction_of_B#2's_move": "83° from the c axis", "isotopes_in_r²SCAN": [{"change": "¹⁰B in place of ¹¹B at B#2", "wavenumber_cm⁻¹": 965, "shift_cm⁻¹": 31.2}], "by_method_cm⁻¹": {"r²SCAN": 934, "HSE06": 956, "PBEsol": 940, "RPBE": 957, "r²SCAN on a shifted 2×2×2 k-mesh": 939}, "methods'_range_as_%_of_their_mean": 2.4}, {"r²SCAN_wavenumber_cm⁻¹": 920, "degeneracy": 1, "lies": "24% above the host's phonon bands", "shares_of_its_kinetic_energy": {"B#2": 0.67, "N#5": 0.12, "N#4": 0.09, "N#3": 0.06}, "moves_for_a_longest_of_1": {"B#2": "-0.21 0.26 -0.94", "N#3": "0.10 0.06 0.23", "N#4": "-0.03 -0.20 0.26", "N#5": "0.09 -0.07 0.36"}, "changes_of_bonds_with_those_moves": {"B#2–N#3": -0.59, "B#2–N#4": -0.89, "B#2–N#5": 1.37}, "direction_of_B#2's_move": "20° from the c axis", "isotopes_in_r²SCAN": [{"change": "¹⁰B in place of ¹¹B at B#2", "wavenumber_cm⁻¹": 950, "shift_cm⁻¹": 30.6}], "by_method_cm⁻¹": {"r²SCAN": 920, "HSE06": 941, "PBEsol": 926, "RPBE": 943, "r²SCAN on a shifted 2×2×2 k-mesh": 920}, "methods'_range_as_%_of_their_mean": 2.5}, {"r²SCAN_wavenumber_cm⁻¹": 809, "degeneracy": 1, "lies": "9% above the host's phonon bands", "motion": "It's mostly a motion of other atoms, with under a tenth of its kinetic energy on B#2 and F#1.", "shares_of_its_kinetic_energy": {"N#5": 0.34, "N#4": 0.3, "N#3": 0.3}, "moves_for_a_longest_of_1": {"B#2": "0.01 -0.03 -0.13", "N#3": "-0.52 -0.64 -0.44", "N#4": "0.28 0.78 -0.44", "N#5": "0.26 -0.14 0.96"}, "changes_of_bonds_with_those_moves": {"B#2–N#3": 0.87, "B#2–N#4": 0.9, "B#2–N#5": 1.12}, "by_method_cm⁻¹": {"r²SCAN": 809, "HSE06": 816, "PBEsol": 793, "RPBE": 812, "r²SCAN on a shifted 2×2×2 k-mesh": 810}, "methods'_range_as_%_of_their_mean": 2.8}, {"r²SCAN_wavenumber_cm⁻¹": 759, "degeneracy": 1, "lies": "2% above the host's phonon bands, but so near them that the longest longitudinal optical waves, which the cell lacks, may reach it", "shares_of_its_kinetic_energy": {"B#2": 0.56, "N#5": 0.12, "N#4": 0.1, "N#3": 0.1}, "moves_for_a_longest_of_1": {"B#2": "0.83 -0.47 -0.30", "N#3": "-0.30 0.18 0.12", "N#4": "-0.31 0.17 0.11", "N#5": "-0.34 0.19 0.13"}, "direction_of_B#2's_move": "72° from the c axis", "isotopes_in_r²SCAN": [{"change": "¹⁰B in place of ¹¹B at B#2", "wavenumber_cm⁻¹": 782, "shift_cm⁻¹": 22.2}]}, {"r²SCAN_wavenumber_cm⁻¹": 490, "degeneracy": 1, "lies": "in the gap between the host's phonon bands, from 342 to 538 cm⁻¹", "motion": "It's mostly a motion of other atoms, with under a tenth of its kinetic energy on B#2 and F#1.", "shares_of_its_kinetic_energy": {"N#5": 0.52, "N#4": 0.18, "N#3": 0.12}, "moves_for_a_longest_of_1": {"N#3": "-0.39 0.25 0.09", "N#4": "-0.45 0.31 0.22", "N#5": "0.79 -0.54 -0.29"}, "isotopes_in_r²SCAN": [{"change": "¹⁵N in place of ¹⁴N at N#5", "wavenumber_cm⁻¹": 482, "shift_cm⁻¹": -8.6}]}, {"r²SCAN_wavenumber_cm⁻¹": 483, "degeneracy": 1, "lies": "in the gap between the host's phonon bands, from 342 to 538 cm⁻¹", "motion": "It's mostly a motion of other atoms, with under a tenth of its kinetic energy on B#2 and F#1.", "shares_of_its_kinetic_energy": {"N#3": 0.43, "N#4": 0.4}, "moves_for_a_longest_of_1": {"B#2": "0.05 0.06 0.00", "N#3": "-0.82 0.56 0.16", "N#4": "0.86 -0.40 -0.14", "N#5": "0.00 -0.11 -0.02"}, "changes_of_bonds_with_those_moves": {"B#2–N#3": 0.15, "B#2–N#4": -0.14}}, {"r²SCAN_wavenumber_cm⁻¹": 429, "degeneracy": 1, "lies": "in the gap between the host's phonon bands, from 342 to 538 cm⁻¹", "shares_of_its_kinetic_energy": {"B#2": 0.25, "N#5": 0.2, "N#3": 0.18, "N#4": 0.17}, "moves_for_a_longest_of_1": {"B#2": "0.73 -0.28 -0.63", "N#3": "0.53 -0.19 -0.48", "N#4": "0.53 -0.14 -0.48", "N#5": "0.55 -0.22 -0.51"}, "direction_of_B#2's_move": "51° from the c axis", "isotopes_in_r²SCAN": [{"change": "¹⁰B in place of ¹¹B at B#2", "wavenumber_cm⁻¹": 434, "shift_cm⁻¹": 4.9}]}, {"r²SCAN_wavenumber_cm⁻¹": 425, "degeneracy": 1, "lies": "in the gap between the host's phonon bands, from 342 to 538 cm⁻¹", "shares_of_its_kinetic_energy": {"N#3": 0.25, "N#4": 0.25, "B#2": 0.19, "N#5": 0.12}, "moves_for_a_longest_of_1": {"B#2": "-0.39 -0.89 -0.12", "N#3": "-0.50 -0.86 -0.08", "N#4": "-0.38 -0.92 -0.09", "N#5": "-0.27 -0.63 -0.11"}, "isotopes_in_r²SCAN": [{"change": "¹⁰B in place of ¹¹B at B#2", "wavenumber_cm⁻¹": 428, "shift_cm⁻¹": 3.6}]}, {"r²SCAN_wavenumber_cm⁻¹": 413, "degeneracy": 1, "lies": "in the gap between the host's phonon bands, from 342 to 538 cm⁻¹", "shares_of_its_kinetic_energy": {"N#5": 0.26, "B#2": 0.2, "N#4": 0.18, "N#3": 0.18}, "moves_for_a_longest_of_1": {"B#2": "0.58 -0.35 0.71", "N#3": "0.50 -0.23 0.63", "N#4": "0.42 -0.35 0.63", "N#5": "0.54 -0.33 0.78"}, "isotopes_in_r²SCAN": [{"change": "¹⁰B in place of ¹¹B at B#2", "wavenumber_cm⁻¹": 416, "shift_cm⁻¹": 3.7}]}], "light_atoms_in_r²SCAN": [{"atom": "B#2", "neighbours_Å": {"N#3": 1.525, "N#4": 1.526, "N#5": 1.531}, "principal_axes": [{"axis": "0.52 0.85 0.10", "force_constant_eV/Å²": 26.7, "own_wavenumber_cm⁻¹": 812, "quartiles_cm⁻¹": [590, 930, 930]}, {"axis": "-0.23 0.25 -0.94", "force_constant_eV/Å²": 25.9, "own_wavenumber_cm⁻¹": 799, "quartiles_cm⁻¹": [540, 920, 920]}, {"axis": "0.82 -0.47 -0.33", "force_constant_eV/Å²": 17.7, "own_wavenumber_cm⁻¹": 661, "quartiles_cm⁻¹": [430, 760, 760]}]}, {"atom": "F#1", "neighbours_Å": {"Ga#6": 2.085, "Ga#7": 2.086, "Ga#8": 2.11}, "principal_axes": [{"axis": "-0.49 -0.87 0.03", "force_constant_eV/Å²": 6.09, "own_wavenumber_cm⁻¹": 295, "quartiles_cm⁻¹": [280, 290, 300]}, {"axis": "0.34 -0.16 0.93", "force_constant_eV/Å²": 5.51, "own_wavenumber_cm⁻¹": 281, "quartiles_cm⁻¹": [260, 280, 290]}, {"axis": "0.80 -0.46 -0.38", "force_constant_eV/Å²": 3.87, "own_wavenumber_cm⁻¹": 235, "quartiles_cm⁻¹": [200, 240, 250]}]}], "bonds_by_method_Å": {"mean from B#2 to N#3, N#4 and N#5": {"r²SCAN": 1.527, "HSE06": 1.527, "PBEsol": 1.529, "RPBE": 1.524, "r²SCAN on a shifted 2×2×2 k-mesh": 1.527}, "mean from F#1 to Ga#6, Ga#7 and Ga#8": {"r²SCAN": 2.094, "HSE06": 2.1, "PBEsol": 2.102, "RPBE": 2.11, "r²SCAN on a shifted 2×2×2 k-mesh": 2.094}}, "host_crystal": {"primitive_cell_Å": ["3.1839 0.0000 0.0000", "-1.5920 2.7574 0.0000", "0.0000 0.0000 5.1846"], "supercell_matrices": {"72 sites": [[-2, 1, 1], [2, -1, 1], [3, 3, 1]]}}, "run_times": ["r²SCAN relaxation, force constants and local modes, in VASP, in the small cell (72 atoms): 6,980 s on 16 vCPUs (AMD EPYC).", "HSE06 relaxation and displacements, in VASP, in the small cell (72 atoms): 3,081 s on 32 vCPUs (AMD EPYC).", "PBEsol relaxation and displacements, in VASP, in the small cell (72 atoms): 640 s on 16 vCPUs (Intel Xeon).", "RPBE relaxation and displacements, in VASP, in the small cell (72 atoms): 752 s on 16 vCPUs (AMD EPYC).", "r²SCAN relaxation and displacements, in VASP, in the small cell, on a 2×2×2 k-mesh (72 atoms): 4,692 s on 16 vCPUs (AMD EPYC).", "r²SCAN single point at another spin, in VASP, in the small cell (72 atoms): 255 s on 16 vCPUs (AMD EPYC)."]}